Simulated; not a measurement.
{"formula": "CrNbTe5", "space_group": "P2_1/m", "property": "orbital make-up of the electronic states", "method": {"name": "r²SCAN+rVV10, with Löwdin's projections of the states", "program": "our DFT code", "known_error": "In our tests on 61 crystals, our DFT code and VASP agreed within 0.05 eV on a centre and 1 point on a share nine times in ten, but another choice of orbitals often changes a share by 10 to 60% of itself, and typically moves a centre by 0.1 eV, or by 0.3 for an early metal's d and 0.7 for a metal's p."}, "notes": ["Our DFT code projects the states on free atoms' orbitals, made orthogonal by Löwdin's method, and our own script averages over energy, so counts and shares are approximate.", "A shell's centre is the mean energy of the middle 80% of its filled states, over all its element's atoms, and its marks are the means around their 10% and 90% points. Its count includes its share of the bonds, so a formally empty shell has one too.", "Energies are from the Fermi level, and states are counted down to −17 eV. A shell may have gaps between its marks, so its centre is a mean and needn't be a level. Weight in a distant band can pull a mark far out, and the centre too.", "Densities of states are of both spins, and are converged to about 5%, except beside narrow peaks and in dips. Those at the Fermi level are averaged over about 0.1 eV, so beside a steep edge they take in its tail.", "The rest of the states lies in shells that aren't named, such as most elements' outer s, or in no orbital, as between the atoms. Most metals' empty p shells aren't projected on, so their neighbours' counts and shares take in part of that weight.", "These states are calculated without spin–orbit coupling, which would split Te 5p.", "The remaining notes are on the crystal's structure and ground state.", "r²SCAN+rVV10 can give a metal moments that are too large, or that the real one lacks, and can choose the wrong order."], "caution": "The crystal's structure or ground state is in some doubt; see the notes after the results.", "values": {"filled_shells": {"Cr 3d": {"electrons_per_atom": 4.9, "centre_eV": -2.19, "lower_mark_eV": -4.3, "upper_mark_eV": -1.1}, "Nb 4d": {"electrons_per_atom": 4.3, "centre_eV": -3.01, "lower_mark_eV": null, "upper_mark_eV": -1.0}, "Te 5s": {"electrons_per_atom": 1.8, "centre_eV": -11.53, "lower_mark_eV": -13.3, "upper_mark_eV": -7.9}, "Te 5p": {"electrons_per_atom": 4.2, "centre_eV": -3.25, "lower_mark_eV": -5.6, "upper_mark_eV": -1.1}}, "states_at_the_fermi_level_per_eV_per_atom": 0.16, "mean_states_per_eV_per_atom_in_ranges_from_the_fermi_level": {"−1.5 to 0 eV": 0.5, "−0.3 to 0 eV": 0.17, "0 to 0.3 eV": 0.23, "0 to 1.5 eV": 0.56}, "shares_at_the_fermi_level_percent": {"Te 5p": 58, "Nb 4d": 32, "Cr 3d": 6, "Te 5s": 1, "the rest": 4}, "states_at_the_fermi_level_per_eV_per_atom_of_its_element": {"Cr 3d": 0.062, "Nb 4d": 0.34, "Te 5s": 0.002, "Te 5p": 0.13}}, "structure": {"cell": {"a": 9.992, "b": 3.766, "c": 11.354, "beta": 115.48}, "sites": [["Cr", "2e", 0.0705, 0.25, 0.388], ["Nb", "2e", 0.7654, 0.25, 0.8723], ["Te", "2e", 0.022, 0.25, 0.1335], ["Te", "2e", 0.1385, 0.25, 0.646], ["Te", "2e", 0.3277, 0.25, 0.9851], ["Te", "2e", 0.4693, 0.25, 0.2544], ["Te", "2e", 0.7236, 0.25, 0.5951]], "relaxed_in": "r²SCAN+rVV10", "starting_structure": "a guess, made by putting other elements into another crystal's structure, and relaxing or resizing it with learned potentials"}, "ground_state": {"method": "r²SCAN+rVV10", "program": "our DFT code", "energy_above_hull_meV_per_atom": 3, "magnetic_order": "antiferromagnetic"}, "notes_on_the_results": {"notes": ["Part of Nb 4d lies far down, among the s bands, which pull its lower mark down to −7.7 eV, so that isn't given as a value.", "Within 1.5 eV of the Fermi level the density of states, per eV and atom and averaged over about 0.1 eV, is highest (0.90) at −1.35 eV. Within 1.5 eV of the Fermi level it is lowest (0.14) at −0.10 eV.", "The remaining notes are on the crystal's structure and ground state.", "The ground state's bands, in r²SCAN+rVV10, touch or overlap only slightly, and that functional can close a real gap."]}, "run_times": {"this_property": ["Our DFT code, r²SCAN+rVV10 single point with density of states (28 atoms, 120 k-points, 476-point k-mesh for the density of states, spin-polarised): 4.8 min on 16 vCPUs (AMD EPYC)."]}}